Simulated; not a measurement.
{"formula": "Rb5Nb2S4Br9", "space_group": "Immm", "property": "effective masses", "method": {"name": "r²SCAN+rVV10 without spin–orbit coupling or phonons, as the bare bands' conductivity masses, averaged over each edge's carriers at 300 K", "program": "The DFT code and BoltzTraP2 26.3.1"}, "notes": ["A carrier's mass is the harmonic mean over directions.", "The distance to the next band is the least at one k-point, among the states within 0.1 eV of the edge.", "Values are capped at 50 mₑ. A heavier mass is only rough, and the interpolation's noise can make it far too light.", "Coordinates of k are in the reciprocal axes of the conventional cell.", "The remaining notes are on the crystal's structure and ground state.", "The gap in r²SCAN+rVV10 is typically 20 to 30% too narrow, by our tests."], "caution": "Some of these results are doubtful; see the notes after them.", "structure": {"cell": {"a": 7.251, "b": 10.454, "c": 16.154}, "sites": [["Rb", "2a", 0, 0, 0], ["Rb", "8l", 0, 0.2774, 0.3393], ["Nb", "4j", 0.5, 0, 0.4107], ["S", "8n", 0.2448, 0.4037, 0], ["Br", "2b", 0, 0.5, 0.5], ["Br", "8l", 0, 0.2409, 0.1319], ["Br", "8m", 0.2512, 0, 0.2876]], "relaxed_in": "r²SCAN+rVV10", "starting_structure": "a guess, made by putting other elements into another crystal's structure, and relaxing or resizing it with learned potentials"}, "values": {"electron_mass_mₑ": 5.0, "electron_masses_by_direction_mₑ": {"along a": 1.8, "along b": 32, "along c": "over 50"}, "electron_density_of_states_mass_mₑ": 7.4, "effective_density_of_conduction_states_at_300_K_per_cm3": 5e+20, "conduction_bottom_at": "zone-boundary point k = (0.5, 0.5, 0)", "distance_to_the_next_conduction_band_eV": 0.09, "hole_mass_mₑ": 3.0, "hole_masses_by_direction_mₑ": {"along a": 0.99, "along c": "over 50", "along b": "over 50"}, "hole_density_of_states_mass_mₑ": 7.1, "effective_density_of_valence_states_at_300_K_per_cm3": 4.8e+20, "valence_top_at": "zone-boundary point k = (0.5, 0.5, 0.5)", "distance_to_the_next_valence_band_eV": 0.76}, "ground_state": {"method": "r²SCAN+rVV10", "program": "dft", "energy_above_hull_meV_per_atom": 0, "magnetic_order": "none"}, "notes_on_the_results": {"notes": ["The conduction band comes within 0.02 eV of its bottom at the zone-boundary point k = (0.5, 0.5, 0.5) too.", "Electrons, whose edge lies at the zone-boundary point k = (0.5, 0.5, 0): 1.79 mₑ along a, 32.3 along b and 73 along c, with a harmonic mean of 4.98. Their band comes within 0.02 eV of that edge at the zone-boundary point k = (0.5, 0.5, 0.5), where the gap counts as direct. Their density-of-states mass, with all bands and valleys, is 7.40 mₑ. At the edge's own wavevector, the next band lies 0.37 eV higher. Among the states within 0.1 eV of the edge, that vertical distance falls to about 0.09 eV.", "Holes, whose edge lies at the zone-boundary point k = (0.5, 0.5, 0.5): 0.99 mₑ along a, 640 along c and 1200 along b, with a harmonic mean of 2.98. Their density-of-states mass, with all bands and valleys, is 7.13 mₑ. At the edge's own wavevector, the next band lies 0.87 eV lower. Among the states within 0.1 eV of the edge, that vertical distance falls to about 0.76 eV."], "on_the_method": {"known_error": "We have no test on bands as narrow as its electrons', whose masses depend strongly on the functional, and whose real carriers often hop as small polarons, while in our tests the holes' masses of nine semiconductors were 13% off HSE06's."}}, "run_times": {"this_property": ["r²SCAN+rVV10 single point with band energies, 5 runs (20 atoms, 24 k-points): from 11 s (bands at 24 k-points) to 50 s (bands at 320 k-points) on 16 vCPUs (Intel Xeon), summing to 2.9 min.", "BoltzTraP2, band interpolation and Boltzmann transport (20 atoms, 5 bands, 388 irreducible k-points): 4 s on 4 vCPUs (AMD EPYC).", "Together these used 46 vCPU-minutes."]}}